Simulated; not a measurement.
{"series": "Os in conducting carbides, between the sites", "what_changes": "the host", "about": "These values are gathered from the members' own records, and the series may have further members that aren't given here. A pair of members is compared in the methods that have both. The methods disagree on it if two put it in opposite orders, each by more than any stated margin, and it's otherwise too close to tell if one is within that margin. Signs are counted likewise. A percentage is null where the mean size is within the margin. Agreement between methods doesn't show that they're right.", "quantities": [{"quantity": "the solution energy from the guest's element, in eV", "methods_and_checks": [{"for": ["TiC", "Ti₃SiC₂", "V₂AlC", "ZrC", "NbC", "Mo₂C", "hexagonal MoC", "HfC", "TaC", "Ta₂AlC", "Ta₂C", "WC", "W₂C"], "about": "Calculated in the DFT code at 0 K, at r²SCAN's structures, which began from a learned potential's search. The other methods are single points. These solution energies haven't been checked against measurements."}, {"for": ["VC"], "about": "The other methods are single points. These solution energies haven't been checked against measurements."}], "members": [{"member": "TiC", "r²SCAN": 8.89, "PBEsol": 8.6, "RPBE": 8.26, "optB86b-vdW": 8.71}, {"member": "Ti₃SiC₂", "r²SCAN": 0.86, "PBEsol": 1.29, "RPBE": 1.07, "optB86b-vdW": 1.29}, {"member": "VC"}, {"member": "V₂AlC", "r²SCAN": 3.38, "PBEsol": 3.53, "RPBE": 3.21, "optB86b-vdW": 3.27}, {"member": "ZrC", "r²SCAN": 8.19, "PBEsol": 8.47, "RPBE": 8.0, "optB86b-vdW": 8.39}, {"member": "NbC", "note": "Its own record lists a doubt.", "r²SCAN": 8.73, "PBEsol": 9.12, "RPBE": 8.55, "optB86b-vdW": 8.92}, {"member": "Mo₂C", "r²SCAN": 6.18, "PBEsol": 6.29, "RPBE": 6.09, "optB86b-vdW": 6.05}, {"member": "hexagonal MoC", "note": "In its lowest form the guest has taken a host atom's site, and pushed that atom out.", "r²SCAN": 9.7, "PBEsol": 9.52, "RPBE": 9.34, "optB86b-vdW": 9.53}, {"member": "HfC", "r²SCAN": 9.48, "PBEsol": 9.63, "RPBE": 9.09, "optB86b-vdW": 9.51}, {"member": "TaC", "r²SCAN": 10.11, "PBEsol": 10.34, "RPBE": 9.8, "optB86b-vdW": 10.12}, {"member": "Ta₂AlC", "r²SCAN": 1.64, "PBEsol": 1.83, "RPBE": 1.69, "optB86b-vdW": 1.69}, {"member": "Ta₂C", "note": "A structure with a host atom further away lies about 0.6 eV lower, and isn't counted. Its own record lists a doubt.", "r²SCAN": 7.34, "PBEsol": 6.99, "RPBE": 6.85, "optB86b-vdW": 6.95}, {"member": "WC", "r²SCAN": 12.01, "PBEsol": 11.84, "RPBE": 11.57, "optB86b-vdW": 11.8}, {"member": "W₂C", "r²SCAN": 6.1, "PBEsol": 6.11, "RPBE": 6.01, "optB86b-vdW": 5.87}]}, {"quantity": "the migration barrier as an interstitial, along the easiest direction, in eV", "methods_and_checks": [{"for": ["TiC", "Ti₃SiC₂", "V₂AlC", "ZrC", "NbC", "Mo₂C", "hexagonal MoC", "HfC", "TaC", "Ta₂AlC", "Ta₂C", "WC", "W₂C"], "about": "Calculated in the DFT code at 0 K, at r²SCAN's structures, which began from a learned potential's search. The other methods are single points. Interstitials' barriers in compounds haven't been checked against measurements."}, {"for": ["VC"], "about": "The other methods are single points. Interstitials' barriers in compounds haven't been checked against measurements."}], "members": [{"member": "TiC", "r²SCAN": 1.1, "PBEsol": 1.65, "RPBE": 1.24, "optB86b-vdW": 1.35}, {"member": "Ti₃SiC₂", "r²SCAN": 1.25, "PBEsol": 1.15, "RPBE": 1.09, "optB86b-vdW": 1.14}, {"member": "VC"}, {"member": "V₂AlC", "r²SCAN": 0.66, "PBEsol": 0.63, "RPBE": 0.57, "optB86b-vdW": 0.63}, {"member": "ZrC", "r²SCAN": 1.03, "PBEsol": 0.82, "RPBE": 0.91, "optB86b-vdW": 0.9}, {"member": "NbC", "note": "Its own record lists a doubt.", "r²SCAN": 1.25, "PBEsol": 1.16, "RPBE": 1.23, "optB86b-vdW": 1.17}, {"member": "Mo₂C", "r²SCAN": 0.59, "PBEsol": 0.54, "RPBE": 0.55, "optB86b-vdW": 0.53}, {"member": "hexagonal MoC", "note": "In its lowest form the guest has taken a host atom's site, and pushed that atom out.", "r²SCAN": 1.5, "PBEsol": 1.92, "RPBE": 1.49, "optB86b-vdW": 1.62}, {"member": "HfC", "r²SCAN": 1.09, "PBEsol": 0.91, "RPBE": 1.0, "optB86b-vdW": 0.97}, {"member": "TaC", "r²SCAN": 1.32, "PBEsol": 1.25, "RPBE": 1.3, "optB86b-vdW": 1.25}, {"member": "Ta₂AlC", "r²SCAN": 0.65, "PBEsol": 0.63, "RPBE": 0.56, "optB86b-vdW": 0.62}, {"member": "Ta₂C", "note": "A structure with a host atom further away lies about 0.6 eV lower, and isn't counted. Its own record lists a doubt.", "r²SCAN": 2.52, "PBEsol": 2.64, "RPBE": 2.56, "optB86b-vdW": 2.52}, {"member": "WC", "r²SCAN": 0.91, "PBEsol": 0.83, "RPBE": 0.81, "optB86b-vdW": 0.81}, {"member": "W₂C", "r²SCAN": 0.52, "PBEsol": 0.52, "RPBE": 0.49, "optB86b-vdW": 0.51}]}]}